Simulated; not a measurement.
{"material": "R-3m Bi₂Se₃(0001) on P-6m2 InSe(0001)", "family": "junctions of semiconductors and insulators", "design": {"substrate": "InSe P-6m2", "film": "Bi2Se3", "fit": 1}, "method": "One abrupt interface between two stoichiometric slabs in vacuum, at 0 K, with the film strained to the substrate. Indices are on the axes of each space group's standard setting. Each crystal was relaxed beforehand in r²SCAN+rVV10 in VASP. The learned potential PET-MAD ranked its faces and endings, and with D3 chose the arrangement, and but for magnetic metals and some other magnets set the film's thinning and inner displacements and each slab's far face, which DFT holds as they are. r²SCAN+rVV10 in our DFT code (PAW, 480 eV, dipole correction) relaxed up to 6 Å on each side of the interface, and the same atoms of each slab alone, for up to three pairs of endings. The values are those of the pair with the highest work of separation less the cost of its two cuts, which is the potential's less what the bare slabs gain in DFT. Band edges are those of the unstrained bulk crystals in HSE06, plus any spin–orbit shift, lined up by the atoms' potentials in each slab's middle, and followed to the interface along any field there. The spin–orbit shifts of Bi₂Se₃ are HSE06's own, on that build. They're how far the whole zone's edges move, against the mean potential, when the coupling is turned on. The spin–orbit shifts of InSe are from r²SCAN in VASP. For InSe, VASP's first run ended with a residual of over 0.02 in its density, so the shifts are a second's, which left the kinetic energy's density unmixed.", "check_against_measurements": {"summary": "The valence offsets were compared with published measurements on 103 pairs, whatever face was measured, and the conduction offsets on 40, many of them derived from measured gaps. They were 0.91 and 0.93 eV off (root mean square). Half of the valence offsets were within 0.38 eV, but 19 missed by over 1 eV, and the worst by 3.9 eV. Sorted afterwards, those with a face that is said to be made neutral by a partly filled plane, or with a warning of a field, did no better than predicting no change, and those with a gap of over 6 eV were about 1.2 eV off. The work and the dipole are unchecked. About a fifth of the library was added after this comparison: most of its magnets, ordered alloys and semimetals, every crystal of over 24 atoms, and those with Pr, Nd or a noble gas.", "properties": {"valence offset": {"bar": "missed, with a mean error in a change of 0.92 eV, against a bar of 0.35 and 1.76 for predicting no change", "least_change_taken_as_resolved": "0.95 eV"}, "conduction offset": {"bar": "missed, with a mean error in a change of 0.70 eV, against a bar of 0.35 and 1.42 for predicting no change", "least_change_taken_as_resolved": "0.95 eV"}}}, "known_limit": "Our DFT code often warns that a k-mesh, which is shifted off Γ, lacks the crystal's symmetry. For 107 bulk crystals with that warning, the HSE06 gaps were within 0.1 eV of VASP's. Its effect on the slabs is untested.", "warnings": ["Nothing tests how far the two crystals would react in time, or whether this interface could be grown. Other faces, endings or oxygen contents can give very different values."], "caution": "Some of these results are doubtful; see the notes after them.", "substrate": {"formula": "InSe", "space_group": "P-6m2", "lattice_lengths_A": [4.026, 4.026, 16.891], "face": "(0001)", "cells_in_the_ending": 1, "outer_planes_before_relaxing": "Se, In at 1.3 Å", "on_the_relaxed_bare_face": "each element's outermost atom lies at a depth of 0.0 Å for Se and 1.3 Å for In", "hse06_gap_eV": 1.11, "r2scan_rvv10_gap_without_spin_orbit_coupling_eV": 0.79, "spin_orbit_coupling_included": true, "bare_ionisation_energy_eV": 5.67, "bare_electron_affinity_eV": 4.56}, "film": {"formula": "Bi2Se3", "space_group": "R-3m", "lattice_lengths_A": [4.148, 4.148, 29.205], "face": "(0001)", "cells_in_the_ending": 1, "outer_planes_before_relaxing": "Se, Bi at 1.6 Å", "on_the_relaxed_bare_face": "each element's outermost atom lies at a depth of 0.0 Å for Se and 1.6 Å for Bi", "note": "The lattice lengths are the unstrained crystal's, and the bare levels the strained film's.", "hse06_gap_eV": null, "r2scan_rvv10_gap_without_spin_orbit_coupling_eV": 0.57, "spin_orbit_coupling_included": true, "bare_ionisation_energy_eV": null, "bare_electron_affinity_eV": null}, "fit": "1 cell of Bi₂Se₃(0001) on 1 of InSe(0001), with [11-20] along [11-20], in 14.0 Å² and 31 atoms; the film is strained by −2.9% and −2.9% in the plane and +3.0% along its normal", "values": {"valence_offset_eV": null, "conduction_offset_eV": null, "work_of_separation_J_per_m2": 0.27, "shortest_distance_across_A": 3.75, "interface_dipole_eV": -0.03, "alignment": null}, "standard_errors": {}, "definitions": {"valence_offset_eV": "The film's valence edge less the substrate's.", "conduction_offset_eV": "The film's conduction edge less the substrate's.", "work_of_separation_J_per_m2": "The energy to part the interface into two relaxed slabs, with the film still strained.", "shortest_distance_across_A": "The shortest distance between an atom of the substrate and one of the film.", "interface_dipole_eV": "How far joining raises the film's levels against the substrate's, from where a common vacuum level puts them."}, "search": ["the learned potential PET-MAD, with D3's dispersion, relaxed 32 placings, and has a work of separation of 0.31 J/m² for this one", "InSe ends, before relaxing and in one cell of its face, in Se, In at 1.3 Å", "Bi₂Se₃ ends, before relaxing and in one cell of its face, in Se, Bi at 1.6 Å"], "other_endings": [], "bonding": "shortest distance across 3.75 Å (Se–Se, the film's atom first); contacts within 1.17 times their covalent radii and 0.7 Å of both atoms' shortest: none", "structure": {"cell_A": [[4.026, 0.0, 0.0], [-2.013, 3.487, 0.0], [0.0, 0.0, 76.8]], "symbols": "Se In In Se Se In In Se Se In In Se Se In In Se Se Bi Se Bi Se Se Bi Se Bi Se Se Bi Se Bi Se", "substrate_atoms": 16, "positions_from_the_learned_potential_A": [[0.0, 0.01, 8.0], [0.0, 2.33, 9.27], [0.0, 2.32, 12.06], [0.0, 0.0, 13.33], [2.01, 1.16, 16.45], [0.0, 0.0, 17.72], [0.0, 0.0, 20.51], [2.01, 1.16, 21.77], [0.0, 0.0, 24.9], [0.0, 2.32, 26.16], [0.0, 2.32, 28.95], [0.0, 0.0, 30.22], [2.01, 1.16, 33.34], [4.03, 0.0, 34.61], [2.01, 3.48, 37.4], [2.01, 1.15, 38.66], [2.0, 1.13, 68.8], [-0.01, 2.29, 67.2], [2.0, 3.45, 65.22], [1.99, 1.12, 63.24], [-0.02, 2.29, 61.62], [1.99, 3.45, 58.82], [1.99, 1.12, 57.2], [-0.02, 2.29, 55.21], [1.99, 3.45, 53.22], [1.99, 1.12, 51.6], [-0.02, 2.29, 48.79], [1.99, 3.45, 47.17], [1.99, 1.13, 45.2], [-0.02, 2.29, 43.23], [1.99, 3.45, 41.62]], "relaxed_positions_A": [[0.0, 0.01, 8.0], [0.0, 2.33, 9.27], [0.0, 2.32, 12.06], [0.0, 0.0, 13.33], [2.01, 1.16, 16.45], [0.0, 0.0, 17.72], [0.0, 0.0, 20.51], [2.01, 1.16, 21.77], [0.0, 0.0, 24.9], [0.0, 2.32, 26.16], [0.0, 2.32, 28.95], [0.0, 0.0, 30.22], [2.01, 1.16, 33.34], [4.03, 0.0, 34.61], [2.01, 3.48, 37.4], [2.01, 1.15, 38.66], [2.0, 1.13, 68.8], [-0.01, 2.29, 67.2], [2.0, 3.45, 65.22], [1.99, 1.12, 63.24], [-0.02, 2.29, 61.62], [1.99, 3.45, 58.82], [1.99, 1.12, 57.2], [-0.02, 2.29, 55.21], [1.99, 3.45, 53.22], [1.99, 1.12, 51.6], [-0.02, 2.29, 48.79], [1.99, 3.45, 47.17], [1.99, 1.13, 45.2], [-0.02, 2.29, 43.23], [1.99, 3.45, 41.62]], "largest_force_eV_per_A": 0.056}, "notes_on_the_results": {"warnings": ["Over the whole zone, and with spin–orbit coupling, HSE06 leaves Bi₂Se₃ next to no gap, so it has no band edges to line up."], "why_null": "Values of hse06_gap_eV, bare_ionisation_energy_eV, bare_electron_affinity_eV, valence_offset_eV, conduction_offset_eV and alignment that aren't known to be sound are left out."}, "run_times": ["structure search with the learned potential PET-MAD and D3 (31 atoms): 62 s on 16 vCPUs (AMD EPYC).", "r²SCAN+rVV10 potentials and edges of a bulk crystal in our DFT code, 2 runs (5 to 8 atoms): 7 to 10 s each on 16 vCPUs (AMD EPYC, Intel Xeon).", "HSE06 band edges of a bulk crystal in our DFT code, 2 runs (5 to 8 atoms): 9 to 10 s each on 16 vCPUs (AMD EPYC).", "r²SCAN+rVV10 relaxation of a slab in our DFT code, 3 runs (15 to 31 atoms): 13 to 43 s each on 16 vCPUs (AMD EPYC).", "r²SCAN+rVV10 single point of a slab in our DFT code, 3 runs (15 to 31 atoms): 8 to 30 s each on 16 vCPUs (AMD EPYC, Intel Xeon).", "HSE06 band edges of InSe, at listed points and over the zone, in our DFT code (8 atoms): 28 s on 16 vCPUs (Intel Xeon).", "HSE06 band edges of Bi₂Se₃, at listed points and over the zone, in our DFT code (5 atoms): 15 s on 16 vCPUs (AMD EPYC).", "HSE06 band edges of Bi₂Se₃ over the zone, without and with spin–orbit coupling, each started from r²SCAN, in our DFT code (5 atoms): 351 s on 16 vCPUs (Intel Xeon)."]}